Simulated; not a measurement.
{"formula": "LaCmS3", "space_group": "Pnma", "property": "effective masses", "method": {"name": "r²SCAN without spin–orbit coupling or phonons, as the bare bands' conductivity masses, averaged over each edge's carriers at 300 K", "program": "The DFT code and BoltzTraP2 26.3.1", "known_error": "We have no test on magnets or on f bands, whose masses depend strongly on the functional."}, "notes": ["A carrier's mass is the harmonic mean over directions.", "The distance to the next band is the least at one k-point, among the states within 0.1 eV of the edge.", "The moments are held in their order, which a real crystal may have lost at 300 K. Another order, even of nearly the same energy, can halve or double a heavy mass.", "In reality an actinide's 5f bands are much changed by spin–orbit coupling and by correlation, which are left out, so the figures for any edge that is made of them are only a rough guide.", "The remaining notes are on the crystal's structure and ground state.", "Nearly all the compounds of Cm from which the hull is built are copies of like elements' compounds, so a missing competing phase is likelier than usual.", "The gap in r²SCAN is typically 20 to 30% too narrow, by our tests.", "r²SCAN can choose the wrong magnetic order, or give one to a crystal that really has none."], "structure": {"cell": {"a": 7.527, "b": 4.098, "c": 15.645}, "sites": [["La", "4c", 0.1437, 0.25, 0.2015], ["Cm", "4c", 0.2674, 0.25, 0.9559], ["S", "4c", 0.0126, 0.25, 0.3945], ["S", "4c", 0.1495, 0.25, 0.7829], ["S", "4c", 0.3728, 0.25, 0.5629]], "relaxed_in": "r²SCAN", "starting_structure": "a guess, made by putting other elements into another crystal's structure, with its cell estimated from like compounds, by learned potentials and a fit to DFT's volumes"}, "values": {"electron_mass_mₑ": 0.5, "electron_masses_by_direction_mₑ": {"along b": 0.48, "along c": 0.5, "along a": 0.51}, "electron_density_of_states_mass_mₑ": 0.48, "effective_density_of_conduction_states_at_300_K_per_cm3": 8.5e+18, "distance_to_the_next_conduction_band_of_its_spin_eV": 0.41, "hole_mass_mₑ": 1.1, "hole_masses_by_direction_mₑ": {"along a": 0.9, "along c": 1.3, "along b": 1.3}, "hole_density_of_states_mass_mₑ": 2.3, "effective_density_of_valence_states_at_300_K_per_cm3": 9e+19, "distance_to_the_next_valence_band_of_its_spin_eV": 0.0}, "ground_state": {"method": "r²SCAN", "program": "dft", "energy_above_hull_meV_per_atom": 0, "magnetic_order": "antiferromagnetic"}, "notes_on_the_results": {"notes": ["The magnetic cell is twice as large as the crystal's primitive cell. That folds the bands, so the next band can be the same one, brought from another wavevector."]}, "run_times": {"this_property": ["r²SCAN single point with band energies, 10 runs (40 atoms, 48 k-points, spin-polarised): from 2.4 min (bands at 1 k-point) to 12 min (bands at 160 k-points) on 16 vCPUs (Intel Xeon), summing to 84 min.", "BoltzTraP2, band interpolation and Boltzmann transport (40 atoms, 16 bands, 556 irreducible k-points): 8 s on 4 vCPUs (AMD EPYC).", "Together these used 22 vCPU-hours."]}}